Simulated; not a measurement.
{"series": "Pairs of Mg on a site of Ga with a defect between the sites in β-Ga2O3, at the charge 0", "what_changes": "the partner", "about": "These values are gathered from the members' own records, and the series may have further members that aren't given here. A pair of members is compared in the methods that have both. The methods disagree on it if two put it in opposite orders, each by more than any stated margin, and it's otherwise too close to tell if one is within that margin. Signs are counted likewise. A percentage is null where the mean size is within the margin. Agreement between methods doesn't show that they're right.", "quantities": [{"quantity": "the relaxation volume, in Å³", "methods_and_checks": ["Plane-wave PAW DFT, from supercells' stresses, with each method on its own lattice. Against measurements, and as a share of their mean size, HSE06 missed the volumes of 12 dopants in Si, Ge, GaAs and diamond by 20% on average, the pressure shifts of 16 levels in Si, Ge, GaAs and InP by 19%, and the traceless dipoles of 6 defects in Si and diamond by 26%, with every clear sign right. Most of those levels' shifts are largely the band's own. No other host was checked, and so no oxide or nitride."], "members": [{"member": "an interstitial Ga", "HSE06": 23.7, "DD-r²SCAN": 23.0, "r²SCAN": 23.8}, {"member": "an interstitial H", "HSE06": 4.4, "DD-r²SCAN": 4.4, "r²SCAN": 4.4, "HSEsol": 4.1}], "agreement": {"margin": 0.7, "all methods": {"on_each_member's_sign": {"agree": 2, "disagree": 0}, "on_each_pair's_order": {"agree": 1, "disagree": 0}}, "DD-r²SCAN against HSE06": {"on_each_member's_sign": {"agree": 2, "disagree": 0}, "on_each_pair's_order": {"agree": 1, "disagree": 0}, "mean_difference": -0.35, "mean_absolute_difference_as_percent_of_the_mean_size": 2.5, "mean_absolute_difference_in_changes_between_members_as_percent_of_their_mean_size": 3.6}, "r²SCAN against HSE06": {"on_each_member's_sign": {"agree": 2, "disagree": 0}, "on_each_pair's_order": {"agree": 1, "disagree": 0}, "mean_difference": 0.05, "mean_absolute_difference_as_percent_of_the_mean_size": 0.4, "mean_absolute_difference_in_changes_between_members_as_percent_of_their_mean_size": 0.5}}}]}